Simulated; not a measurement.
{"property": "local vibrational modes of a defect", "host": "β-Ga₂O₃", "formula": "Ga2O3", "defect": "an interstitial C", "symbol": "C_i", "charge": "0", "space_group_of_the_host": "C2/m", "series": ["Local modes of an interstitial atom in β-Ga₂O₃", "Local modes of C_i in β-Ga₂O₃, by charge", "Local modes of C_i(0) across hosts"], "method": "Every value is calculated by DFT, and not measured, in the plane-wave PAW program VASP 6.6.1, and is in the meta-GGA r²SCAN unless it's under another method's name. The cell has 80 sites, on the lattice of r²SCAN in our DFT code, with one mean-value k-point, a cutoff of 500 eV and the PAW files C_GW_new, Ga_d_GW and O_GW_new. Each run began with a rough one in PBEsol. The form and spin that it starts from were the lowest at this charge in HSE06, in a search of many sites, shapes and spins in our DFT code, in which this charge is stable for some Fermi levels. That leaves out states whose carrier spreads into the host's bands. Such a search misses a lower form in about 4% of cases. r²SCAN relaxed that start, and moved the light atom (C#1) by ±0.02 Å along three axes. The other force constants began as the perfect supercell's in r²SCAN, with guessed springs for new bonds. Those that a local mode needs were then calculated, by further moves along it, until at least 95% of it lay along calculated moves. That analysis is by our own code. To compare methods, the screened hybrid HSE06 and the GGAs PBEsol and RPBE were each set to relax the defect in that cell, and to move it there along the highest of those modes, up to three (only the highest of a degenerate set), allowing for a small change in their shape. All keep that one lattice. Each method's own would change its values. There is no dispersion term, spin–orbit coupling, temperature or zero-point expansion of the lattice.", "lab_check": "For modes of heavier atoms, r²SCAN passed a check against 45 measured lines in semiconductors, with none in an oxide. It found no mode for one. Its harmonic values of the rest were 2.0% off on average and 9% at worst, and its changes between defects in one host were 8% off, with the right sign in 269 of the 270 that were over 3%. HSE06 was about 2% off, and PBEsol and RPBE 3 to 4% too low. Over both H and heavier atoms, 45 isotope shifts were 4.6% off. Most of the measured lines were read in abstracts, reviews and tables, and no mode in a gap of the host's bands was among them.", "known_error": "In 95 defects in oxides, nitrides and other crystals with wide gaps, a cell of about twice this size changed local modes by 0.5% on average and 2.6% at most, but for one that relaxed otherwise. A 2×2×2 k-mesh changed those of about 120 defects by 0.2% on average and 3% at most. Harder PAW files at 950 eV changed 115 defects' modes by 0.5% on average and 7% at most. Moving every atom changed three defects' by at most 0.2%. A mode near a band's edge can count as local in one cell and not in another, and one can be missed if it's weakly localised, above all in a gap, or if it lies mostly on a displaced neighbour. Under 1,000 cm⁻¹ HSE06's values, which come from its forces, are now and then rough. ", "definitions": "A local mode here lies outside the perfect crystal's phonon bands (over 1% above their top, or in a gap and 2.5% clear of them), and has at least 30% of its kinetic energy on the light atoms and their neighbours. The defect's other atoms may have modes of their own, which are given apart, and only where they were calculated and lie over 2% above the bands. The point group is that of the atoms within about 3 Å of the defect, to 0.05 Å. Modes that it makes degenerate are given as one, at their mean, since the cell's shape and its k-points can split them, and can lower the point group too. Wavenumbers are harmonic unless they're called anharmonic, and are for each element's commonest isotope. Whether a mode shows in infrared absorption or Raman scattering isn't calculated. A light atom's force constants and own wavenumbers are with every other atom held, along its three principal axes, and aren't lines of a spectrum. Its quartiles are those of the wavenumbers among which its kinetic energy along that axis is shared once all atoms move. Inside the host's bands these are rough, since they rest mostly on the perfect crystal's force constants, and are no sharp lines. A small v is a vacancy.", "structure_in_r²SCAN": {"shape": "One C lies 0.52 Å from a 3-fold site of O, with 1 O at 1.25 Å and 2 Ga at 1.94 to 1.98 Å. Of the host's other atoms, these have drawn apart: Ga–O from 1.83 to 2.46 Å and Ga–O from 1.94 to 2.83 Å.", "point_group": "C1", "atoms_Å": {"C#1": "0.000 0.000 0.000", "O#2": "0.400 -1.168 0.224", "Ga#3": "-0.618 -0.243 -1.821", "Ga#4": "-0.368 1.244 1.493"}, "largest_force_left_eV/Å": 0.009}, "electrons_in_r²SCAN": {"net_spin_μB": 0, "least_gap_within_one_spin_at_the_k_point_eV": 1.74, "energies_of_other_net_spins_above_it_unrelaxed_eV": {"2 μB": 0.98}}, "top_of_the_host's_phonon_bands_in_r²SCAN": "809 cm⁻¹, from the force constants of a perfect cell of 170 sites. Those lack the long-range field of the longest longitudinal optical waves, which may lie higher, or in a gap. Without that field a gap among the optical bands can also close, and a mode in it then isn't listed.", "local_modes": [{"r²SCAN_wavenumber_cm⁻¹": 1543, "degeneracy": 1, "lies": "91% above the host's phonon bands", "motion": "It mainly stretches O#2–C#1.", "shares_of_its_kinetic_energy": {"C#1": 0.56, "O#2": 0.43}, "moves_for_a_longest_of_1": {"C#1": "-0.34 0.93 -0.17", "O#2": "0.24 -0.70 0.17"}, "changes_of_bonds_with_those_moves": {"C#1–O#2": 1.76, "C#1–Ga#3": -0.15, "C#1–Ga#4": -0.53}, "isotopes_in_r²SCAN": [{"change": "¹³C in place of ¹²C at C#1", "wavenumber_cm⁻¹": 1509, "shift_cm⁻¹": -33.8}, {"change": "¹⁸O in place of ¹⁶O at O#2", "wavenumber_cm⁻¹": 1505, "shift_cm⁻¹": -37.5}], "by_method_cm⁻¹": {"r²SCAN": 1543, "HSE06": 1611, "PBEsol": 1525, "RPBE": 1509, "r²SCAN with harder PAW files at 950 eV": 1550}, "methods'_range_as_%_of_their_mean": 6.6}, {"r²SCAN_wavenumber_cm⁻¹": 877, "degeneracy": 1, "lies": "8% above the host's phonon bands", "motion": "C#1 moves to and fro between Ga#3 and Ga#4, lengthening one distance as it shortens the other: an asymmetric stretch.", "shares_of_its_kinetic_energy": {"C#1": 0.91, "Ga#3": 0.04, "Ga#4": 0.02}, "moves_for_a_longest_of_1": {"C#1": "0.14 0.25 0.96", "O#2": "0.00 0.00 -0.11", "Ga#3": "-0.03 -0.02 -0.08", "Ga#4": "0.01 -0.04 -0.05"}, "changes_of_bonds_with_those_moves": {"C#1–Ga#3": 1.06, "C#1–Ga#4": -0.92}, "isotopes_in_r²SCAN": [{"change": "¹³C in place of ¹²C at C#1", "wavenumber_cm⁻¹": 846, "shift_cm⁻¹": -31.4}], "by_method_cm⁻¹": {"r²SCAN": 877, "HSE06": 880, "PBEsol": 853, "RPBE": 866, "r²SCAN with harder PAW files at 950 eV": 875}, "methods'_range_as_%_of_their_mean": 3.1}], "light_atoms_in_r²SCAN": [{"atom": "C#1", "neighbours_Å": {"O#2": 1.255, "Ga#3": 1.938, "Ga#4": 1.977}, "principal_axes": [{"axis": "-0.35 0.93 -0.15", "force_constant_eV/Å²": 62.5, "own_wavenumber_cm⁻¹": 1190, "quartiles_cm⁻¹": [380, 1540, 1540]}, {"axis": "-0.16 -0.22 -0.96", "force_constant_eV/Å²": 31.4, "own_wavenumber_cm⁻¹": 843, "quartiles_cm⁻¹": [880, 880, 880]}, {"axis": "0.92 0.31 -0.22", "force_constant_eV/Å²": 7.76, "own_wavenumber_cm⁻¹": 419, "quartiles_cm⁻¹": [380, 420, 450]}]}], "bonds_by_method_Å": {"C#1–O#2": {"r²SCAN": 1.255, "HSE06": 1.247, "PBEsol": 1.258, "RPBE": 1.263, "r²SCAN with harder PAW files at 950 eV": 1.253}}, "host_crystal": {"primitive_cell_Å": ["0.0000 3.0398 0.0000", "-1.3888 0.0000 5.6410", "6.1283 -1.5199 0.0022"], "supercell_matrices": {"80 sites": [[-1, 1, -1], [2, 0, -1], [-3, -1, -1]]}}, "run_times": ["r²SCAN relaxation, force constants and local modes, in VASP, in the small cell (81 atoms): 1,608 s on 16 vCPUs (AMD EPYC).", "HSE06 relaxation and displacements, in VASP, in the small cell (81 atoms): 2,825 s on 32 vCPUs (AMD EPYC).", "PBEsol relaxation and displacements, in VASP, in the small cell (81 atoms): 730 s on 16 vCPUs (AMD EPYC).", "RPBE relaxation and displacements, in VASP, in the small cell (81 atoms): 594 s on 16 vCPUs (AMD EPYC).", "r²SCAN relaxation and displacements, in VASP, in the small cell, with harder PAW files at 950 eV (81 atoms): 4,962 s on 16 vCPUs (AMD EPYC).", "r²SCAN single point at another spin, in VASP, in the small cell (81 atoms): 166 s on 16 vCPUs (Intel Xeon)."]}